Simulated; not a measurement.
{"material": "amorphous Ge₃₀As₁₆S₅₄", "family": "chalcogenide glasses", "design": {"Ge": 30, "As": 16, "Sb": 0, "Si": 0, "Ga": 0, "chalcogens": {"S": 100}}, "nominal_atomic_percent": {"Ge": 30, "As": 16, "S": 54.0}, "method": "One small cell of this glass, which a learned potential quenched from the melt. r²SCAN-D3 in the DFT code relaxed the atoms without spin, in a cell whose volume the potential had set, and HSE06 was run on the result. A gap lies between a cell's highest filled and lowest empty levels at Γ. The gap without tail states leaves about four orbitals per hundred atoms out of each band. The formation energy is from the elements' crystals, with no correction. The quench is many orders of magnitude faster than any real melt's, and the glass has no hydrogen or pores, so a deposited film may be denser or lighter. This composition may crystallise or unmix when it is really melted. In tests r²SCAN-D3 lowered the potential's resting cells by 20 to 75 meV/atom, so the potential's structures are approximate.", "check_against_measurements": "None of these values has been checked against measurements.", "atoms_in_the_cell": {"As": 14, "Ge": 24, "S": 44}, "shows_crystalline_order": false, "formation_energy_ev_per_atom": -0.199, "r2scan_gap_ev": 1.243, "r2scan_gap_without_tail_states_ev": 2.183, "hse06_gap_ev": 1.68, "hse06_gap_without_tail_states_ev": 2.716, "relaxation": {"converged": true, "steps": 16, "energy_change_ev": -2.668, "largest_force_left_ev_per_angstrom": 0.058}, "structure_from_the_learned_potential": {"cubic_cell_side_angstrom": 13.024, "positions_angstrom": {"As": [[6.78, 0.736, 4.514], [4.066, 9.242, 8.965], [5.253, 5.925, 0.071], [10.731, 4.014, 5.709], [4.819, 6.872, 9.367], [0.583, 0.187, 1.494], [3.441, 6.079, 11.367], [6.345, 10.131, 8.367], [8.734, 2.033, 7.564], [8.693, 0.225, 9.262], [11.234, 3.98, 0.311], [9.148, 0.903, 5.347], [9.379, 4.7, 11.643], [4.03, 10.027, 11.297]], "Ge": [[6.439, 1.757, 6.717], [1.662, 5.081, 9.027], [11.105, 7.531, 0.014], [7.589, 10.488, 11.826], [9.008, 9.883, 1.405], [2.007, 2.608, 3.315], [11.174, 10.95, 6.559], [4.745, 5.556, 3.425], [4.627, 0.376, 0.098], [11.221, 2.283, 10.385], [0.738, 5.351, 5.442], [3.775, 3.24, 10.738], [12.681, 9.325, 12.219], [4.522, 3.905, 1.454], [6.559, 8.136, 6.657], [12.816, 12.189, 9.344], [2.351, 11.829, 10.944], [2.585, 12.366, 2.688], [7.999, 10.634, 4.791], [7.66, 4.583, 5.139], [6.368, 0.876, 9.822], [12.935, 11.082, 4.158], [3.741, 6.82, 5.442], [2.434, 8.29, 11.823]], "S": [[2.939, 0.908, 11.739], [9.389, 1.261, 11.164], [12.119, 1.196, 8.647], [3.487, 6.058, 7.69], [4.253, 7.094, 1.7], [10.181, 8.086, 2.014], [5.084, 0.538, 8.027], [5.852, 3.881, 6.285], [9.117, 11.422, 3.041], [12.531, 5.791, 0.273], [2.316, 3.547, 1.299], [11.964, 5.071, 4.135], [12.202, 11.543, 2.092], [9.674, 10.944, 12.544], [4.13, 11.578, 1.274], [0.724, 8.437, 10.394], [2.315, 3.768, 5.213], [6.931, 9.42, 0.669], [6.016, 11.678, 4.906], [12.616, 2.68, 12.074], [2.593, 2.978, 8.824], [2.099, 10.664, 4.06], [8.198, 8.49, 5.014], [7.6, 9.191, 9.977], [1.604, 7.336, 4.947], [8.969, 11.416, 6.695], [0.098, 11.869, 11.596], [11.765, 9.402, 5.074], [6.172, 12.454, 11.614], [1.396, 8.93, 0.654], [11.572, 10.457, 8.688], [12.423, 12.61, 5.741], [6.996, 5.825, 3.435], [9.238, 5.595, 6.352], [13.015, 1.683, 3.112], [12.911, 5.198, 7.487], [9.486, 6.957, 11.598], [9.127, 3.071, 4.185], [6.079, 3.012, 10.356], [5.755, 2.023, 1.064], [3.512, 1.031, 3.806], [10.563, 4.333, 9.757], [4.741, 8.808, 5.415], [1.942, 12.039, 8.745]]}}, "structure_relaxed_by_dft": {"cubic_cell_side_angstrom": 13.024, "positions_angstrom": {"As": [[7.127, 0.656, 4.364], [3.971, 9.238, 8.816], [5.129, 6.221, 0.045], [10.738, 4.028, 5.585], [4.791, 6.92, 9.288], [0.752, 0.3, 1.57], [3.291, 6.24, 11.325], [6.37, 9.94, 8.453], [8.766, 2.102, 7.476], [8.265, 0.324, 9.066], [10.828, 3.338, 0.549], [9.443, 0.761, 5.423], [9.114, 4.044, 11.784], [3.829, 9.883, 11.22]], "Ge": [[6.543, 1.836, 6.454], [1.468, 5.565, 8.971], [10.806, 6.795, 0.374], [8.008, 10.439, 11.498], [9.357, 9.571, 1.378], [2.018, 2.757, 3.487], [11.515, 11.1, 6.518], [4.841, 5.737, 3.326], [4.665, 0.699, 12.924], [11.133, 2.066, 10.389], [0.622, 5.475, 5.398], [3.314, 3.473, 11.002], [12.161, 8.617, 12.54], [4.442, 4.161, 1.37], [6.646, 7.968, 6.818], [12.985, 12.326, 9.282], [2.462, 11.966, 10.835], [2.851, 12.618, 2.717], [8.2, 10.546, 4.655], [7.726, 4.723, 4.899], [6.104, 1.343, 9.665], [0.35, 11.157, 4.262], [3.772, 6.814, 5.438], [1.998, 8.365, 11.702]], "S": [[2.813, 1.179, 11.76], [9.427, 0.766, 10.961], [12.177, 1.288, 8.596], [3.637, 5.784, 7.565], [4.231, 7.342, 1.78], [10.225, 7.759, 2.33], [4.986, 0.886, 7.742], [5.866, 3.887, 5.774], [9.32, 11.261, 2.87], [12.21, 5.125, 0.507], [2.256, 3.708, 1.477], [11.931, 5.17, 4.021], [12.544, 11.607, 2.254], [10.716, 10.36, 12.737], [4.364, 11.928, 1.215], [0.074, 8.243, 10.539], [2.075, 3.755, 5.459], [7.422, 9.251, 0.409], [6.309, 11.647, 4.968], [12.191, 2.035, 12.358], [1.929, 3.33, 9.227], [2.537, 10.855, 4.068], [8.416, 8.535, 5.329], [7.219, 8.748, 10.194], [1.698, 7.291, 4.72], [9.297, 11.663, 6.406], [0.264, 11.939, 11.437], [12.163, 9.488, 5.147], [5.908, 12.794, 11.326], [1.064, 8.772, 0.672], [11.63, 10.662, 8.668], [12.829, 12.724, 5.804], [7.067, 6.111, 3.322], [9.199, 5.534, 6.363], [0.055, 1.791, 3.146], [12.716, 5.571, 7.379], [8.929, 6.19, 12.336], [9.169, 3.23, 4.013], [5.618, 3.384, 10.302], [5.736, 2.348, 0.949], [3.64, 1.287, 3.937], [10.506, 4.145, 9.984], [4.786, 8.747, 5.578], [2.07, 12.224, 8.617]]}}, "run_times": ["a learned potential's quench at 0.5 K/ps in LAMMPS, 4 melts to a run, 4 runs (400 atoms): 7,191 to 7,351 s each on 4 vCPUs (AMD EPYC).", "a learned potential's quench of 6 small cells in LAMMPS (79 atoms): 273 s on 4 vCPUs (AMD EPYC).", "r²SCAN-D3 relaxation, 6 runs (76 to 82 atoms): 50 to 278 s each on 16 vCPUs (AMD EPYC, Intel Xeon).", "r²SCAN-D3 single point, 6 runs (76 to 82 atoms): 6 to 24 s each on 16 vCPUs (AMD EPYC, Intel Xeon).", "HSE06 single point, 6 runs (76 to 82 atoms): 15 to 51 s each on 16 vCPUs (AMD EPYC)."]}